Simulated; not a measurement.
{"formula": "V6Zn", "space_group": "R-3", "property": "Bader charges", "method": {"name": "r²SCAN, with Bader's analysis of the density", "program": "our DFT code", "known_error": "In our tests on over 100 crystals, our DFT code's and VASP's mean charges of an element differed by 0.01 e in the median, and by about 0.3 e at most, in perchlorates, where our DFT code's match a calculation with all the electrons."}, "notes": ["A Bader charge is not an oxidation state: in a salt it's usually smaller, and in an alloy it also counts how the atoms share the space.", "Our own script averages the atoms' charges, and gives any maximum of the density on a bond between two like atoms of a non-metal or metalloid to those atoms.", "Electrons between the atoms, as in an electride, count as an atom's unless the density has a maximum there."], "caution": "The crystal's structure or ground state is in some doubt; see the notes after the results.", "structure": {"cell": {"a": 11.458, "c": 2.492}, "sites": [["V", "18f", 0.0493, 0.2431, 0.6479], ["Zn", "3a", 0, 0, 0]], "relaxed_in": "r²SCAN", "starting_structure": "a guess, made by putting other elements into another crystal's structure, and relaxing or resizing it with learned potentials"}, "values": {"mean_charges_e": {"V": 0.13, "Zn": -0.75}, "mean_basin_volumes_Å3": {"V": 13.1, "Zn": 16.1}}, "ground_state": {"method": "r²SCAN", "program": "our DFT code", "energy_above_hull_meV_per_atom": 6, "magnetic_order": "antiferromagnetic"}, "notes_on_the_results": {"notes": ["The remaining notes are on the crystal's structure and ground state.", "DFT often gives a metal weak moments that the real one lacks, so this one's may not be real."]}, "run_times": {"this_property": ["Our DFT code, r²SCAN single point with Bader charges (14 atoms, 640 k-points, spin-polarised): 51 s on 16 vCPUs (AMD EPYC)."]}}